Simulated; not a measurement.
{"material": "Fm-3m VN(100) on F-43m GaN(100)", "family": "metals on semiconductors and insulators", "design": {"substrate": "GaN F-43m", "film": "VN", "fit": 1}, "method": "One abrupt interface between two stoichiometric slabs in vacuum, at 0 K, with the film strained to the substrate. Indices are on the axes of each space group's standard setting. Each crystal was relaxed beforehand in r²SCAN+rVV10 in VASP. The learned potential PET-MAD ranked its faces and endings, and with D3 chose the arrangement, and but for magnetic metals and some other magnets set the film's thinning and inner displacements and each slab's far face, which DFT holds as they are. r²SCAN+rVV10 in our DFT code (PAW, 480 eV, dipole correction) relaxed up to 6 Å on each side of the interface, and the same atoms of each slab alone, for up to three pairs of endings. The values are those of the pair with the highest work of separation less the cost of its two cuts, which is the potential's less what the bare slabs gain in DFT. Band edges are those of the unstrained bulk crystals in HSE06, plus any spin–orbit shift from r²SCAN in VASP, lined up by the atoms' potentials in each slab's middle, and followed to the interface along any field there.", "check_against_measurements": {"summary": "The barriers were compared with published measurements on 249 pairs, whatever face was measured and with a pair's two barriers related by its measured gap, and were 0.45 eV off for electrons and 0.53 for holes (root mean square), with the largest misses on wide gaps. Their differences between two substrates under one metal beat predicting none, though for electrons only narrowly without the gaps of over 5 eV, but those between two metals on one substrate didn't: they were 0.44 eV off against 0.38, though 70% of those measured at 0.2 eV or more had the right sign. The works were compared with those of 62 pairs, mostly from liquid drops on ceramics or glass and then raised by 28% (the median by which the solid metals' calculated surface energies exceed their liquids' measured surface tensions), and were 0.76 J/m² too high on average, most of all on nitrides, SiC and diamond, and their differences were worse than predicting none (1.04 against 0.54 J/m²). The dipole is unchecked. Where two metals' barriers were calculated to differ by 0.65 eV or more, the measured difference was typically a third of that, so a ranking of metals is the calculation's, and may not hold in real contacts. The 25 electron barriers that were calculated at 0.6 eV or less, with 1.5 eV or more for holes, were 0.5 eV too low on average. About a fifth of the library was added after this comparison: most of its magnets, ordered alloys and semimetals, every crystal of over 24 atoms, and those with Pr, Nd or a noble gas. Eleven electron barriers with those metals, seven of them Cr's, were then 0.77 eV off, or 0.43 without Cr on BN, which was 2.2 eV too low. Three more were stopped unfinished.", "properties": {"electron barrier": {"bar": "missed, with an error in a change of substrate of 0.63 eV, against a bar of 0.40 and 1.31 for predicting no change", "least_change_taken_as_resolved": "0.65 eV"}, "hole barrier": {"bar": "missed, with an error in a change of substrate of 0.80 eV, against a bar of 0.40 and 1.71 for predicting no change", "least_change_taken_as_resolved": "0.8 eV"}}, "failed": {"a barrier's change between two metals on one substrate": "an error of 0.44 eV, against a bar of 0.40 and 0.38 for predicting no change", "work of separation": "an error in a change of 1.04 J/m², against a bar of 0.45 and 0.54 for predicting no change"}}, "known_limit": "Against measurements of liquid metals on crystals with a gap, this method's works of separation did worse than predicting no change. They are those of ideal, clean faces, and can be many times the measured ones, above all on diamond, SiC and nitrides. Our DFT code often warns that a k-mesh, which is shifted off Γ, lacks the crystal's symmetry. For 107 bulk crystals with that warning, the HSE06 gaps were within 0.1 eV of VASP's. Its effect on the slabs is untested.", "warnings": ["VN is taken to have no magnetic order, and so has no spin here, whether or not r²SCAN would give it a moment.", "Nothing tests how far the two crystals would react in time, or whether this interface could be grown. Other faces, endings or oxygen contents can give very different values."], "caution": "Some of these results are doubtful; see the notes after them.", "substrate": {"formula": "GaN", "space_group": "F-43m", "lattice_lengths_A": [4.497, 4.497, 4.497], "face": "(100)", "cells_in_the_ending": 2, "outer_planes_before_relaxing": "N, Ga₂ at 1.1 Å, N₂ at 2.2 Å", "on_the_relaxed_bare_face": "each element's outermost atom lies at a depth of 0.0 Å for N and 1.2 Å for Ga", "hse06_gap_eV": 3.0, "r2scan_rvv10_gap_without_spin_orbit_coupling_eV": 2.14, "spin_orbit_coupling_included": true, "bare_ionisation_energy_eV": 9.23, "bare_electron_affinity_eV": 6.23}, "film": {"formula": "VN", "space_group": "Fm-3m", "lattice_lengths_A": [4.099, 4.099, 4.099], "face": "(100)", "cells_in_the_ending": 1, "outer_planes_before_relaxing": "VN, VN at 2.0 Å", "on_the_relaxed_bare_face": "each element's outermost atom lies at a depth of 0.0 Å for N and 0.3 Å for V", "note": "The lattice lengths are the unstrained crystal's, and the bare levels the strained film's.", "bare_work_function_eV": 3.76}, "fit": "5 cells of VN(100) on 4 of GaN(100), with [031] along [01-1], in 40.4 Å² and 132 atoms; the film is strained by −1.9% and −1.9% in the plane and +1.3% along its normal", "values": {"electron_barrier_eV": 1.09, "hole_barrier_eV": 1.91, "work_of_separation_J_per_m2": 2.75, "shortest_distance_across_A": 1.69, "interface_dipole_eV": -3.57}, "standard_errors": {}, "definitions": {"electron_barrier_eV": "The substrate's conduction edge less the Fermi level.", "hole_barrier_eV": "The Fermi level less the substrate's valence edge.", "work_of_separation_J_per_m2": "The energy to part the interface into two relaxed slabs, with the film still strained.", "shortest_distance_across_A": "The shortest distance between an atom of the substrate and one of the film.", "interface_dipole_eV": "How far joining raises the film's levels against the substrate's, from where a common vacuum level puts them."}, "search": ["the learned potential PET-MAD, with D3's dispersion, relaxed 32 placings of 2 pairs of endings, and has a work of separation of 2.64 J/m² for this one", "GaN(100) is made neutral by a partly filled outer plane, and ends, before relaxing and in 2 cells of its face, in N, Ga₂ at 1.1 Å, N₂ at 2.2 Å", "VN ends, before relaxing and in one cell of its face, in VN, VN at 2.0 Å"], "other_endings": ["in the same DFT with GaN ending in Ga, N₂ at 1.1 Å, Ga₂ at 2.2 Å, which ranks 1.24 J/m² behind: electron barrier 1.67 eV, hole barrier 1.33 eV, dipole −0.36 eV and work of separation 1.14 J/m², with a bare ionisation energy of 5.44 eV for GaN and N–Ga nearest across (its joined cell's furthest atom, of Ga, moved 0.64 Å)"], "bonding": "shortest distance across 1.69 Å (V–N, the film's atom first); contacts within 1.17 times their covalent radii and 0.7 Å of both atoms' shortest: V–N 4.9 per nm² at 1.69 Å", "structure": {"cell_A": [[0.0, 6.359, 0.0], [-6.359, 0.0, 0.0], [0.0, 0.0, 46.08]], "symbols": "N Ga Ga N N Ga Ga N N Ga Ga N N Ga Ga N N Ga Ga N N Ga Ga N N Ga Ga N N Ga Ga N N Ga Ga N N Ga Ga N N Ga Ga N N Ga Ga N N Ga Ga N N Ga Ga N N Ga Ga N N Ga Ga N N Ga Ga N N Ga Ga N V N V N V N V N V N V N V N V N V N V N V N V N V N V N V N V N V N V N V N V N V N V N V N V N V N V N V N V N V N V N", "substrate_atoms": 72, "positions_from_the_learned_potential_A": [[-0.06, 1.59, 6.68], [-3.17, 3.44, 7.89], [-6.35, 2.92, 7.9], [-4.77, 3.18, 9.0], [-1.59, 3.18, 9.0], [-4.75, 1.59, 10.14], [-4.79, 4.77, 10.13], [-0.0, 1.59, 11.24], [-6.36, 4.77, 11.25], [-3.18, 3.18, 12.37], [-0.0, 3.18, 12.37], [-4.77, 3.18, 13.5], [-1.59, 3.18, 13.5], [-1.59, 4.77, 14.62], [-1.59, 1.59, 14.62], [-0.0, 1.59, 15.75], [-0.0, 4.77, 15.75], [-3.18, 3.18, 16.87], [0.0, 3.18, 16.87], [-4.77, 3.18, 17.99], [-1.59, 3.18, 17.99], [-4.77, 1.59, 19.12], [-4.77, 4.77, 19.12], [0.0, 1.59, 20.24], [0.0, 4.77, 20.24], [-3.18, 3.18, 21.36], [-6.35, 3.18, 21.36], [-4.77, 3.18, 22.49], [-1.58, 3.19, 22.46], [-1.58, 4.75, 23.61], [-1.57, 1.62, 23.58], [-0.0, 1.59, 24.7], [-0.0, 4.76, 24.75], [-0.2, 0.02, 25.87], [-6.16, 3.15, 25.88], [-1.73, 2.78, 26.77], [-3.24, 4.77, 6.68], [-6.35, 0.26, 7.89], [-3.17, 6.1, 7.9], [-1.59, 6.36, 9.0], [-4.77, 0.0, 9.0], [-1.57, 4.77, 10.14], [-1.61, 1.59, 10.13], [-3.18, 4.77, 11.24], [-3.18, 1.59, 11.25], [-0.0, 6.36, 12.37], [-3.18, 6.36, 12.37], [-1.59, 6.36, 13.5], [-4.77, 6.36, 13.5], [-4.77, 1.59, 14.62], [-4.77, 4.77, 14.62], [-3.18, 4.77, 15.75], [-3.18, 1.59, 15.75], [0.0, 0.0, 16.87], [-3.18, 0.0, 16.87], [-1.59, 0.0, 17.99], [-4.77, 0.0, 17.99], [-1.59, 4.77, 19.12], [-1.59, 1.59, 19.12], [-3.18, 4.77, 20.24], [-3.18, 1.59, 20.24], [-0.01, 6.35, 21.36], [-3.17, 6.36, 21.36], [-1.59, 6.35, 22.49], [-4.78, 6.34, 22.46], [-4.78, 1.55, 23.58], [-4.78, 4.78, 23.61], [-3.18, 4.77, 24.75], [-3.18, 1.59, 24.65], [-3.44, 3.14, 25.8], [-2.9, 0.03, 25.8], [-4.63, 0.38, 26.76], [-6.26, 1.4, 39.13], [-5.62, 3.31, 39.4], [-1.81, 2.03, 37.33], [-6.26, 1.39, 37.19], [-6.26, 1.4, 35.14], [-1.81, 2.03, 35.14], [-1.93, 2.22, 33.17], [-0.0, 1.6, 33.04], [-6.34, 1.58, 30.86], [-1.91, 2.18, 31.03], [-1.88, 2.4, 28.41], [-0.0, 1.58, 28.83], [-3.72, 2.67, 39.13], [-3.08, 4.58, 39.4], [-5.63, 3.3, 37.33], [-3.72, 2.66, 37.19], [-3.72, 2.67, 35.14], [-5.63, 3.31, 35.14], [-5.68, 3.52, 33.2], [-3.79, 2.85, 33.05], [-3.86, 2.78, 30.83], [-5.7, 3.49, 31.06], [-5.7, 3.39, 29.05], [-3.78, 2.82, 28.88], [-4.99, 5.21, 39.13], [-4.35, 0.76, 39.4], [-0.54, 5.84, 37.33], [-4.99, 5.21, 37.19], [-4.99, 5.21, 35.14], [-0.54, 5.85, 35.14], [-0.67, 6.11, 33.19], [-5.1, 5.42, 33.08], [-5.04, 5.43, 30.92], [-0.62, 6.02, 31.05], [-0.7, 6.15, 29.07], [-5.11, 5.35, 29.0], [-2.45, 0.12, 39.13], [-1.81, 2.03, 39.4], [-4.35, 0.76, 37.33], [-2.44, 0.12, 37.19], [-2.45, 0.13, 35.14], [-4.35, 0.76, 35.14], [-4.48, 1.01, 33.18], [-2.57, 0.3, 33.06], [-2.53, 0.33, 30.87], [-4.45, 0.93, 31.04], [-4.48, 0.75, 28.4], [-2.58, 0.35, 28.86], [-1.17, 3.94, 39.13], [-0.53, 5.85, 39.4], [-3.08, 4.57, 37.33], [-1.17, 3.94, 37.19], [-1.17, 3.94, 35.14], [-3.08, 4.58, 35.14], [-3.22, 4.77, 33.19], [-1.26, 4.13, 33.08], [-1.26, 3.98, 30.97], [-3.16, 4.72, 31.07], [-3.16, 4.77, 29.14], [-1.25, 4.17, 29.01]], "relaxed_positions_A": [[-0.06, 1.59, 6.68], [-3.17, 3.44, 7.89], [-6.35, 2.92, 7.9], [-4.77, 3.18, 9.0], [-1.59, 3.18, 9.0], [-4.75, 1.59, 10.14], [-4.79, 4.77, 10.13], [-0.0, 1.59, 11.24], [-6.36, 4.77, 11.25], [-3.18, 3.18, 12.37], [0.0, 3.18, 12.37], [-4.77, 3.18, 13.5], [-1.59, 3.18, 13.5], [-1.59, 4.77, 14.62], [-1.59, 1.59, 14.62], [0.0, 1.59, 15.75], [0.0, 4.77, 15.75], [-3.18, 3.18, 16.87], [0.0, 3.18, 16.87], [-4.77, 3.18, 17.99], [-1.59, 3.18, 17.99], [-4.77, 1.59, 19.12], [-4.77, 4.77, 19.12], [0.0, 1.59, 20.24], [0.0, 4.77, 20.24], [-3.18, 3.18, 21.37], [-6.35, 3.18, 21.36], [-4.77, 3.18, 22.49], [-1.58, 3.2, 22.47], [-1.57, 4.75, 23.62], [-1.57, 1.62, 23.59], [0.0, 1.59, 24.72], [0.0, 4.77, 24.77], [-0.17, 0.02, 25.89], [-6.19, 3.16, 25.89], [-1.72, 2.85, 26.81], [-3.24, 4.77, 6.68], [-6.35, 0.26, 7.89], [-3.17, 6.1, 7.9], [-1.59, 6.36, 9.0], [-4.77, 0.0, 9.0], [-1.57, 4.77, 10.14], [-1.61, 1.59, 10.13], [-3.18, 4.77, 11.24], [-3.18, 1.59, 11.25], [0.0, 6.36, 12.37], [-3.18, 6.36, 12.37], [-1.59, 6.36, 13.5], [-4.77, 6.36, 13.5], [-4.77, 1.59, 14.62], [-4.77, 4.77, 14.62], [-3.18, 4.77, 15.75], [-3.18, 1.59, 15.75], [0.0, 0.0, 16.87], [-3.18, 0.0, 16.87], [-1.59, 0.0, 17.99], [-4.77, 0.0, 17.99], [-1.59, 4.77, 19.12], [-1.59, 1.59, 19.12], [-3.18, 4.77, 20.24], [-3.18, 1.59, 20.24], [-0.01, 6.36, 21.36], [-3.18, 6.36, 21.37], [-1.59, 6.36, 22.49], [-4.78, 6.34, 22.47], [-4.79, 1.56, 23.59], [-4.78, 4.78, 23.62], [-3.18, 4.77, 24.74], [-3.18, 1.59, 24.66], [-3.42, 3.15, 25.8], [-2.94, 0.03, 25.8], [-4.63, 0.33, 26.81], [-6.34, 1.6, 39.26], [-5.7, 3.5, 39.53], [-1.89, 2.23, 37.46], [-6.34, 1.59, 37.32], [-6.34, 1.6, 35.27], [-1.89, 2.23, 35.27], [-1.85, 2.22, 33.23], [0.02, 1.6, 33.16], [-6.35, 1.62, 30.98], [-1.91, 2.22, 31.12], [-1.89, 2.46, 28.44], [0.01, 1.59, 28.97], [-3.8, 2.87, 39.26], [-3.16, 4.78, 39.53], [-5.71, 3.5, 37.46], [-3.8, 2.86, 37.32], [-3.8, 2.87, 35.27], [-5.71, 3.51, 35.27], [-5.64, 3.49, 33.32], [-3.77, 2.86, 33.16], [-3.87, 2.82, 30.94], [-5.72, 3.53, 31.17], [-5.59, 3.43, 29.18], [-3.74, 2.82, 28.93], [-5.07, 5.41, 39.26], [-4.43, 0.96, 39.53], [-0.62, 6.04, 37.46], [-5.07, 5.41, 37.32], [-5.07, 5.41, 35.27], [-0.62, 6.05, 35.27], [-0.69, 6.08, 33.31], [-5.1, 5.42, 33.21], [-5.02, 5.49, 31.09], [-0.6, 6.04, 31.16], [-0.77, 6.11, 29.18], [-5.11, 5.4, 29.12], [-2.53, 0.32, 39.26], [-1.89, 2.23, 39.53], [-4.43, 0.96, 37.46], [-2.52, 0.32, 37.32], [-2.53, 0.33, 35.27], [-4.43, 0.96, 35.27], [-4.46, 0.97, 33.23], [-2.56, 0.33, 33.16], [-2.48, 0.34, 30.93], [-4.43, 0.97, 31.12], [-4.46, 0.72, 28.44], [-2.6, 0.38, 28.91], [-1.25, 4.14, 39.26], [-0.61, 6.05, 39.53], [-3.16, 4.77, 37.46], [-1.25, 4.14, 37.32], [-1.25, 4.14, 35.27], [-3.16, 4.78, 35.27], [-3.18, 4.77, 33.31], [-1.24, 4.14, 33.21], [-1.28, 4.07, 31.09], [-3.16, 4.77, 31.18], [-3.16, 4.79, 29.23], [-1.22, 4.15, 29.11]], "largest_force_eV_per_A": 0.075}, "notes_on_the_results": {"warnings": ["The slab of GaN carries a field, by which its levels are put 0.20 eV higher at the interface than in its middle. The values are less sure for that.", "Alone, the slab of GaN has states deep in its gap, as a face that isn't fully reconstructed does. Its bare levels, the dipole and the work may therefore be far from a real surface's, and so may the line-up where the crystals hardly bond."]}, "run_times": ["structure search with the learned potential PET-MAD and D3 (132 atoms): 326 s on 16 vCPUs (AMD EPYC).", "r²SCAN+rVV10 potentials and edges of a bulk crystal in our DFT code (2 atoms): 6 s on 16 vCPUs (AMD EPYC).", "HSE06 band edges of a bulk crystal in our DFT code (2 atoms): 4 s on 16 vCPUs (AMD EPYC).", "r²SCAN+rVV10 relaxation of a slab in our DFT code, 5 runs (60 to 132 atoms): 59 to 1,825 s each on 16 vCPUs (AMD EPYC).", "r²SCAN+rVV10 single point of a slab in our DFT code, 5 runs (60 to 132 atoms): 38 to 322 s each on 16 vCPUs (AMD EPYC)."]}